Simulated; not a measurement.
{"reaction": "Rh(EtCp)(CO) + PH3 → RhH(EtCp)(PH2)(CO)", "what": "Oxidative addition in the gas: the metal inserts into the P–H bond of PH3.", "abbreviations": {"EtCp": "ethylcyclopentadienyl, C7H9"}, "about": "One reaction of two uncharged molecules in the gas. The first is a precursor for atomic layer or chemical vapour deposition, a fragment of one or the product of its earlier exchanges, and the other a co-reactant, etchant, by-product or radical that it may meet. Such reactions run where doses overlap, and are only analogues of those on a surface. The reaction was listed by rule, so the same pair may react faster in another way, and its molecules may never have been made. Each is taken as a monomer, though some, such as BH3 and many of Al's, dimerise. Formulas show which atoms are joined, and no multiple bonds.", "method": {"program": "PySCF 2.15.1, in Gaussian basis sets with density fitting. Elements beyond Kr have scalar-relativistic core potentials, and lighter ones no relativity.", "search": "The learned potential OrbMol-v2 searched each molecule's shapes, conformers and spins. It sought the path from random guesses with the bonds half made, and by drawing the free molecules together, and followed each saddle down on both sides. Isomers of one complex are taken to interconvert freely.", "structures": "The lowest few forms of each molecule and the lowest path's saddles were relaxed in ωB97X-D3(BJ), in def2-TZVP with def2-SVP on C and H. So were that path's intermediates, and the reactants' complex and the deepest one where the potential binds them by over 34 kJ/mol, in one whole spin. That functional also gave the harmonic vibrations (by finite differences), the dipoles, the Mayer bond orders and the Hirshfeld charges, whose free atoms are spherical, spin-restricted Hartree–Fock ones.", "energies": "Single points on those structures in def2-TZVPD, with no counterpoise correction. ωB97M-V is the main method, and each molecule has the spin that is lowest in it. Open shells are unrestricted, and so is a singlet saddle, pair's complex or molecule with a partly filled d shell, where ωB97X-D3(BJ) finds that lower. Those states were tested for stability only in that functional, from which the others start. The d⁰ molecules of Cr, Ru and Os were tested too, unless a doubt says otherwise, but are taken as open shells only where all four functionals prefer that by 8 kJ/mol or more, since exact exchange favours it. Other singlet molecules are restricted and untested. r²SCAN has no exact exchange, and usually puts barriers too low. Spin–orbit coupling is left out, but for the levels of free O, OH and halogen atoms, which are from separate first-order PBE0 runs in our DFT code.", "thermal_terms": "Ideal gases at 1 bar, of rigid rotors with unscaled harmonic vibrations, each in one conformer. The entropy of modes under about 100 cm⁻¹ is damped by Grimme's formula. All the methods share these terms.", "rates": "Transition-state theory from the free reactants over each saddle, with Eckart's tunnelling. That is in series with their meeting, as hard spheres 5 Å across, and with the products' parting, by detailed balance with such a meeting (or for a single product, with its falling apart at kT/h). They're forward rates, in the limit of high pressure, with any complex in a steady state. An error of 10 kJ/mol changes one eightfold at 300 °C. The shared entropies' error can be tenfold too, and isn't in the spread."}, "known_errors": ["Against measurements on small molecules, ωB97M-V missed three of our five marks. Its reaction enthalpies are off by 7 kJ/mol on average (8%) in 27 cases with no transition metal, which passed, and by 20 (24%) in 14 with one, which missed. Its 16 rates of abstraction are off threefold on average, which passed. Its 12 other rates are off twentyfold, and their changes between like cases by 106%, which missed. The worst are its only two of transition metals: Ti(NMe2)4 with NH3 is ten million times too slow, for no known reason, and Fe(CO)4 with H2, which changes spin, 20,000 times too fast. Its 20 activation energies are off by 7 kJ/mol (42%), which missed. In that order CCSD(T), which lacks that Ti case, is off by 6%, 16%, elevenfold, eightfold and 21%. Four more cases have no calculated rate. Nearly all the rates are of silanes and germanes, and none is of Mo, W, Ru, Rh or Ir, nor of an exchange between centres, a silylation, an addition to an oxo or a transfer of O.", "In 47 random cases with a rate, most of them small, a separate search from other random starts gave one over ten times higher in 1 (2%), by 300,000 times, and over ten times lower in 2.", "DFT refines only the potential's lowest saddle for a stage, unless that fails. "], "molecules": {"Rh(EtCp)(CO)": {"spin": "singlet", "other_spins_over_it_kJ_mol": {"triplet": {"ωB97M-V": 6.3, "PW6B95-D3(BJ)": 6.6, "PBE0-D3(BJ)": 3.0, "r²SCAN-D4": 2.0}}, "charges_e": ["Rh +0.21"], "dipole_D": 2.0, "symmetry_number": 1}, "PH3": {"spin": "singlet", "reacting_bonds": ["P–H 1.42 Å, order 0.98"], "charges_e": ["P +0.02"], "dipole_D": 0.72, "symmetry_number": 3}, "RhH(EtCp)(PH2)(CO)": {"spin": "singlet", "reacting_bonds": ["Rh–P 2.33 Å, order 0.94", "Rh–H 1.55 Å, order 0.83"], "charges_e": ["Rh +0.27"], "dipole_D": 3.02, "symmetry_number": 1}}, "the_parted_bond_in_the_product": "P–H 2.54 Å, order 0.06", "reaction_enthalpy_at_298_K_kJ_mol": {"ωB97M-V": -168.7, "PW6B95-D3(BJ)": -164.9, "PBE0-D3(BJ)": -181.0, "r²SCAN-D4": -193.2, "range": "28.3 kJ/mol, 16% of their mean size", "signs": "agree"}, "of_which_zero_point_kJ_mol": 12.0, "reaction_entropy_at_298_K_J_mol_K": -167.1, "ωB97M-V_reaction_free_energy_at_1_bar_kJ_mol": {"100 °C": -106.1, "200 °C": -89.2, "300 °C": -72.4, "400 °C": -55.9}, "paths": [{"whole_spin": "singlet", "tries": 88, "path": "The lowest found. A lower one may exist.", "stages": [{"no_barrier": "On the potential the free reactants can fall together into the product with no barrier. ωB97X-D3(BJ) single points at 25 places on that approach, from +6 to -185 kJ/mol over those molecules in their lowest spins, show none over 4 kJ/mol, though one between two of them wouldn't show, and that functional and basis tend to bind more than ωB97M-V does."}], "lowest_complexes_found": [{"what": "the reactants' complex", "enthalpy_over_the_free_reactants_at_298_K_kJ_mol": {"ωB97M-V": -184.8, "PW6B95-D3(BJ)": -184.4, "PBE0-D3(BJ)": -200.4, "r²SCAN-D4": -205.5, "range": "21.1 kJ/mol, 11% of their mean size", "signs": "agree"}, "entropy_at_298_K_J_mol_K": -157.4, "parting": ["P–H 1.41 Å, order 0.93"], "forming": ["Rh–P 2.21 Å, order 0.92", "Rh–H 3.16 Å, order 0.00"], "charge_on_the_first_reactants_atoms_e": -0.11}]}], "rates": {"no_saddle": "The methods enter only by the reaction's free energy, so their agreement says nothing of the rate's error.", "°C": [100, 200, 300, 400], "log10_rate_constant_cm3_per_molecule_and_s": {"hard spheres": [-9.4, -9.3, -9.3, -9.3]}, "ωB97M-V_log10_chance_per_collision": [0.0, 0.0, 0.0, 0.0], "ωB97M-V_limited_at_300_°C_by": "the reactants' meeting, so this is only a ceiling, and the need to line up can make the real rate far lower"}, "doubts": ["A single product has to lose its energy in collisions, so at a reactor's low pressure the rate can be far lower, or the product may fall apart in another way."], "run_times": ["search over shapes, conformers and spins, with the learned potential OrbMol-v2, 3 runs (4 to 23 atoms): 14 to 220 s each on 4 vCPUs (AMD EPYC, Intel Xeon).", "ωB97X-D3(BJ) relaxations and vibrations, and single points in four functionals, in PySCF (19 atoms): 4,053 s on 16 vCPUs (AMD EPYC).", "ωB97X-D3(BJ) relaxations and vibrations, and single points in four functionals, in PySCF (4 atoms): 21 s on 4 vCPUs (AMD EPYC).", "ωB97X-D3(BJ) relaxations and vibrations, and single points in four functionals, in PySCF (23 atoms): 7,556 s on 8 vCPUs (AMD EPYC).", "search for a reaction's path, with the learned potential OrbMol-v2 (23 atoms): 743 s on 16 vCPUs (AMD EPYC).", "ωB97X-D3(BJ) single points along a path, in PySCF (23 atoms): 2,236 s on 8 vCPUs (Intel Xeon).", "ωB97X-D3(BJ) relaxation of a complex, its vibrations, and single points in four functionals, in PySCF (23 atoms): 3,708 s on 8 vCPUs (Intel Xeon)."]}